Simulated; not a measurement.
{"property": "energy of slip along a plane", "host": "NbP", "host_structure": "NbAs-type", "slip": "slip by [1 -1 0] on (0 0 1)", "series": ["The slip by [1 -1 0] on (0 0 1) in NbAs-type crystals", "Slip in NbAs-type NbP"], "definition": "It's the generalised stacking-fault energy: the excess over the perfect crystal, for each unit of area, as the crystal above a plane slips on that below. Its highest value is the unstable fault energy, and isn't a dislocation's Peierls barrier. On the straight path the atoms and the cell relax only along the normal. Its second half mirrors its first. No atom relaxes along the vector, and the plane keeps its smallest cell, so a lower route may exist. This slip was chosen for its wide gap and short vector, and needn't be one that the crystal uses. Where the plane has unlike gaps between its layers of atoms, the curve is for one of them, which the structure shows.", "method": "r²SCAN, with plane waves and PAW, in a leaning periodic cell of 16 atoms with no vacuum, and one slip plane in its 23 Å. The learned potential PET-MAD mapped 187 shifts, up to 1.6 Å to either side of the straight path, in each of 2 gaps between atomic planes, and chose the gap. It found no route over 4% lower, and r²SCAN's top fell by under 2% when it was shaken and freed sideways. The plane waves faded out smoothly about a cutoff of 330 eV, with Gaussian smearing of 0.2 eV, and energies are taken to zero width. It was relaxed on 10×10×1 k-points, and its energy is on 17×17×2. The DFT code's search for lower electronic states ran on each final structure, and included magnetic ones. PBEsol, RPBE and LDA repeated the highest points as single points on r²SCAN's structures, at 300, 300 and 300 eV. The structures were scaled by 0.992 for PBEsol, 1.006 for RPBE and 0.987 for LDA, which brings the pure host to that functional's own volume. There is no spin–orbit coupling, and no vibration or temperature. Neighbours are listed out to 3.10 Å, or to 1.22 times the nearest one's distance if that is more.", "known_errors": "The energy of slip hasn't been checked against measurements. Cells half as long again moved six curves' tops by 0.3% on average. A search on a wider grid, with about four times the points, found no lower unbroken path for any of 20 curves drawn at random.", "geometry_r2SCAN": {"vector_in_the_printed_cells_ang": [3.34, 3.34, 0.0], "its_length_ang": 4.724, "gap_between_the_atomic_planes_ang": 1.913}, "straight_path": {"highest_energy_mJ_per_m2": {"r2SCAN": 1603, "PBEsol": 1669, "RPBE": 1483, "LDA": 1703}, "agreement": "The methods agree on the sign. They span 220, or 14% of their mean size.", "its_share_of_the_vector": 0.25, "steepest_slope_r2SCAN_GPa": 21.35, "curve_r2SCAN": {"share_of_the_vector": [0.062, 0.125, 0.188, 0.25, 0.312, 0.375, 0.438, 0.5], "energy_mJ_per_m2": [243, 821, 1392, 1603, 1365, 832, 296, 70.8], "restoring_stress_GPa": [15.42, 21.16, 14.25, -0.84, -14.0, -19.63, -14.24, 0.0], "expansion_along_the_normal_ang": [0.04, 0.14, 0.25, 0.3, 0.26, 0.16, 0.07, 0.04], "shortest_distance_across_the_plane_ang": ["Nb–P 2.45", "Nb–P 2.44", "Nb–P 2.47", "Nb–P 2.50", "Nb–P 2.47", "Nb–P 2.44", "Nb–P 2.46", "Nb–P 2.55"]}, "at_the_highest_point_r2SCAN": {"on_the_coarser_mesh_mJ_per_m2": 1603, "nearest_inequivalent_atoms": [{"element": "Nb", "height_ang": -3.96, "neighbours_ang": "2 P at 2.540, 4 P at 2.550", "bader_charge_e": 1.25}, {"element": "P", "height_ang": -2.04, "neighbours_ang": "6 Nb at 2.543", "bader_charge_e": -1.29}, {"element": "Nb", "height_ang": -1.1, "neighbours_ang": "1 P at 2.495, 4 P at 2.544", "bader_charge_e": 1.22}, {"element": "P", "height_ang": 1.1, "neighbours_ang": "1 Nb at 2.495, 4 Nb at 2.546", "bader_charge_e": -1.22}, {"element": "Nb", "height_ang": 2.05, "neighbours_ang": "2 P at 2.539, 4 P at 2.546", "bader_charge_e": 1.26}, {"element": "P", "height_ang": 3.96, "neighbours_ang": "2 Nb at 2.539, 4 Nb at 2.547", "bader_charge_e": -1.23}], "cell_ang": [[3.34, 0.0, 0.0], [0.0, 3.34, 0.0], [0.835, 0.835, 23.194]], "atoms_ang": ["P 3.340 3.340 0.857", "Nb 1.670 1.670 1.807", "P 1.670 3.340 3.719", "Nb 3.340 1.670 4.671", "P 1.670 1.670 6.579", "Nb 3.340 3.340 7.540", "P 3.340 1.670 9.454", "Nb 1.670 3.340 10.399", "P 0.835 0.835 12.598", "Nb 2.505 2.505 13.549", "P 2.505 0.835 15.461", "Nb 0.835 2.505 16.415", "P 2.505 2.505 18.326", "Nb 0.835 0.835 19.275", "P 0.835 2.505 21.188", "Nb 2.505 0.835 22.138"]}}, "perfect_crystal_r2SCAN": {"space_group": "I4_1md (109)", "unstrained_cell_to_which_the_indices_refer": {"a_ang": 3.34, "b_ang": 3.34, "c_ang": 11.447, "alpha": 90.0, "beta": 90.0, "gamma": 90.0}, "bulk_modulus_at_fixed_shape_and_sites_GPa": 197, "atoms": [{"element": "P", "neighbours_ang": "2 Nb at 2.539, 4 Nb at 2.545", "bader_charge_e": -1.24}, {"element": "Nb", "neighbours_ang": "2 P at 2.539, 4 P at 2.545", "bader_charge_e": 1.24}]}, "run_times": ["r²SCAN relaxation of the perfect crystal, in the DFT code (4 atoms): 102 s on 8 vCPUs (AMD EPYC).", "a search of paths of slip on the learned potential PET-MAD (8 atoms): 39 s on 16 vCPUs (AMD EPYC).", "r²SCAN single points of the perfect crystal, in the DFT code (16 atoms): 78 s on 8 vCPUs (Intel Xeon).", "r²SCAN relaxations and single points along a slip, in the DFT code, 2 runs (16 atoms): 245 to 1,086 s each on 16 vCPUs (AMD EPYC 9755, Intel Xeon).", "PBEsol search for the perfect crystal's volume, in the DFT code (4 atoms): 41 s on 8 vCPUs (AMD EPYC).", "PBEsol single points on r²SCAN's structures, in the DFT code (16 atoms): 149 s on 16 vCPUs (Intel Xeon).", "RPBE search for the perfect crystal's volume, in the DFT code (4 atoms): 40 s on 8 vCPUs (AMD EPYC).", "RPBE single points on r²SCAN's structures, in the DFT code (16 atoms): 134 s on 16 vCPUs (Intel Xeon).", "LDA search for the perfect crystal's volume, in the DFT code (4 atoms): 32 s on 8 vCPUs (AMD EPYC).", "LDA single points on r²SCAN's structures, in the DFT code (16 atoms): 128 s on 16 vCPUs (Intel Xeon)."]}